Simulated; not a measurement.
{"property": "nucleation of a metal on a surface: a small cluster, flat against heaped", "metal": "Pd", "atoms": 6, "substrate": "bare ZrN(100)", "series": ["Pd clusters on bare ZrN(100), by the number of atoms", "Clusters of 6 atoms on bare ZrN(100), by the metal", "Clusters of 6 Pd atoms, by the substrate"], "slab": "The slab was cut from the bulk crystal, with 4 atomic layers. The lowest 2 are held at the bulk's places. Its cell has 104 atoms. ", "method": "Plane-wave PAW DFT, with a dipole correction, a 3×3 k-mesh and 0.15 eV of Gaussian smearing, from which the energies are extrapolated to none. r²SCAN+rVV10 (cutoff 510 eV) chose the structures. RPBE (510 eV) and PBEsol (510 eV) relaxed those again wherever they give a value, with no wider search. All are on r²SCAN+rVV10's lattice. In the DFT code each final energy had a search for lower electronic states with collinear spins, which doesn't try every magnetic order. There is no spin–orbit, zero-point or thermal term, and no vibrations were calculated. The free atom is in each method's lowest state, which needn't be the real atom's.", "search": "The learned potentials PET-MAD-S v1.6.0 and PET-OMat-S v1.0.0 (with D3) and a third one relaxed 490 random, grown and altered starts, and any that split or came within 4.3 Å of its periodic image was dropped. r²SCAN+rVV10 at 450 eV on a 2×2 k-mesh shifted off Γ began to relax 22 of their low structures, and went on with 6, of which 3 had the full settings. A potential also chose some of the relaxations' steps, but every structure here ends on DFT's own forces (at most 0.06 eV/Å, or 0.08 in the other relaxed methods).", "definitions": "A cluster is heaped if an atom sits on top of others, or stands over 1.2 Å above one and clearly further from the slab, so an upright one counts. Any other is called flat, and can be tilted, puckered or even three-dimensional. Either may be a saddle. One under which a bond of the slab has parted counts apart, as reacted. Reactions, alloying and defects weren't searched for. But for their difference, the energies are of the lower of flat and heaped, and a positive binding is a gain.", "known_errors": "This method missed our own marks against measurements. In r²SCAN+rVV10, dimers' binding on metals had a median error of 47% (0.09 eV; always guessing the measured median gives 34%), too strong in 6 of 14, with the right sign in 10 of 11 changes over 0.1 eV. Lone atoms' binding, nearly all on metals, had a median error of 26% (0.53 eV; always guessing the measured median gives 15%), too strong in 21 of 26, with the right sign in 48 of 62 changes over 0.1 eV. Whether the flat cluster of six is the lower gave the observed wetting in 50 of 59 pairs, and wrongly said 'wets' in 9 and 'does not wet' in 0, while guessing that metals alone are wetted gets 50. No nitride, silica or passivated face was among these. A search of twice the effort from another seed, on 25 random pairs of this sort, ended over 0.1 eV lower for 8 of 129 structures and as much higher for 1 (by at most 1.2 eV, or 11% of that one's binding against free atoms). It found 6 forms that the first hadn't, and missed 3. With a denser mesh (and a metal one layer thicker) or a wider sheet, the binding per atom of 12 clusters of four against free atoms moved by at most 0.09 eV (2%). Heaped less flat moved by at most 0.11 eV (10% of its mean size), but for one case whose new search missed the lowest heap, by 2.0 eV.", "doubts": ["Bulk Pd is magnetic in r²SCAN+rVV10 and RPBE, which the real metal isn't.", "Some of these results are doubtful; see the notes after them."], "note": "Its flat form's atoms differ in height by 1.0 Å, so that form isn't a level layer.", "energies_eV": {"heaped less flat, for the whole cluster (positive if flat is lower)": {"r²SCAN+rVV10": -0.04, "RPBE": -0.1, "PBEsol": -0.47}, "binding per atom, against lone adatoms": {"r²SCAN+rVV10": 0.5, "RPBE": 0.44, "PBEsol": 0.63}, "binding of the last atom, against a lone adatom": {"r²SCAN+rVV10": 0.43, "RPBE": 0.33, "PBEsol": 0.47}, "energy per atom over the bulk metal": {"r²SCAN+rVV10": 0.46, "RPBE": 0.29, "PBEsol": 0.48}, "binding per atom, against free atoms": {"r²SCAN+rVV10": 3.98, "RPBE": 2.8, "PBEsol": 3.96}, "binding against two clusters, of 4 and 2 atoms": {"r²SCAN+rVV10": 0.84, "RPBE": 0.53, "PBEsol": 0.85}, "binding against two clusters, of 3 and 3 atoms": {"r²SCAN+rVV10": 1.2, "RPBE": 0.75, "PBEsol": 1.35}}, "agreement_on_the_sign": {"heaped less flat, for the whole cluster (positive if flat is lower)": "too close to tell, as a value is within 0.05 eV of zero", "binding per atom, against lone adatoms": "all 3 methods agree"}, "structures_in_r²SCAN+rVV10": {"surface_cell_ang": [[11.67, 0.0], [0.0, 11.67]], "flat": {"shape": "three-dimensional", "raised_atoms": 0, "distances_between_neighbours_ang": [2.59, 2.6, 2.66, 2.66, 2.72, 2.73, 2.88, 2.88, 3.2, 3.25], "each_atom's_nearest_in_the_slab_ang": ["N 2.08", "Zr 2.84", "Zr 2.58, Zr 2.91", "Zr 2.58, Zr 2.93", "N 2.20", "N 2.07"], "heights_over_the_clean_slab's_highest_atom_but_H_ang": [1.85, 2.82, 2.33, 2.34, 1.97, 1.85], "largest_move_of_a_slab_atom_but_H_ang": 0.31, "bader_charge_e": -2.62, "atoms'_Hirshfeld_moments_muB": [0.0, 0.0, 0.0, 0.0, 0.0, 0.0], "moment_of_the_cell_muB": 0.0, "work_function_eV": 4.14, "binding_within_the_cluster_lifted_off_and_frozen_eV": 10.36, "binding_of_that_frozen_cluster_to_the_slab_eV": 13.45, "distance_to_its_periodic_image_ang": 6.7, "atoms_from_its_middle_ang": ["Pd 2.05 1.28 -0.34", "Pd -0.02 0.03 0.63", "Pd -0.89 -2.43 0.14", "Pd 1.77 -1.88 0.14", "Pd -0.51 2.58 -0.23", "Pd -2.39 0.41 -0.34"], "nearest_slab_atoms_ang": ["N -2.46 0.41 -2.41", "N 2.11 1.34 -2.41", "N -0.64 3.20 -2.34", "Zr 2.55 -0.92 -2.12", "Zr -2.00 -1.84 -2.12", "Zr -0.16 0.80 -2.11", "Zr 0.71 -3.50 -2.05", "Zr -2.88 2.69 -2.20", "Zr 1.63 3.58 -2.20", "N -1.54 -4.08 -2.28", "N 2.99 -3.18 -2.28", "Zr -4.68 -0.03 -2.27", "Zr 4.33 1.79 -2.27", "N 0.26 -1.33 -2.45"]}, "heaped": {"shape": "three-dimensional", "raised_atoms": 1, "distances_between_neighbours_ang": [2.64, 2.65, 2.66, 2.7, 2.78, 2.81, 2.83, 2.84, 2.86], "each_atom's_nearest_in_the_slab_ang": ["N 2.15", "N 2.17", "N 2.09", "Zr 3.66", "N 2.09", "N 2.09"], "heights_over_the_clean_slab's_highest_atom_but_H_ang": [1.93, 1.93, 1.87, 3.64, 1.87, 1.87], "largest_move_of_a_slab_atom_but_H_ang": 0.21, "bader_charge_e": -2.14, "atoms'_Hirshfeld_moments_muB": [0.0, 0.0, 0.0, 0.0, 0.0, 0.0], "moment_of_the_cell_muB": 0.0, "work_function_eV": 3.83, "binding_within_the_cluster_lifted_off_and_frozen_eV": 10.31, "binding_of_that_frozen_cluster_to_the_slab_eV": 13.54, "distance_to_its_periodic_image_ang": 5.3, "atoms_from_its_middle_ang": ["Pd 1.28 0.53 -0.25", "Pd 3.72 -0.81 -0.26", "Pd -0.38 -1.77 -0.31", "Pd -0.77 0.15 1.45", "Pd -2.73 -0.20 -0.31", "Pd -1.11 2.10 -0.32"], "nearest_slab_atoms_ang": ["N -0.30 -2.11 -2.37", "N -3.07 -0.27 -2.37", "N -1.24 2.49 -2.37", "N 1.48 0.67 -2.39", "N 4.22 -1.22 -2.33", "Zr -0.76 0.19 -2.21", "Zr 3.71 1.13 -2.18", "Zr 1.93 -1.64 -2.16", "Zr 1.03 2.90 -2.22", "Zr -2.59 -2.55 -2.22", "Zr -3.50 2.01 -2.22", "Zr -5.27 -0.73 -2.22", "Zr 0.13 -4.32 -2.27", "Zr -1.68 4.69 -2.28"]}}, "lone_adatom": {"binding_against_the_free_atom_eV": {"r²SCAN+rVV10": 3.47, "RPBE": 2.36, "PBEsol": 3.33}, "in_r²SCAN+rVV10": {"each_atom's_nearest_in_the_slab_ang": ["N 2.08"], "heights_over_the_clean_slab's_highest_atom_but_H_ang": [1.85], "largest_move_of_a_slab_atom_but_H_ang": 0.23, "bader_charge_e": -0.71, "atoms'_Hirshfeld_moments_muB": [0.6], "moment_of_the_cell_muB": 0.5, "work_function_eV": 2.98}}, "free_atom's_unpaired_electrons": {"r²SCAN+rVV10": 0.0, "RPBE": 0.0, "PBEsol": 0.0}, "bulk_metal_cohesive_energy_eV": {"r²SCAN+rVV10": 4.44, "RPBE": 3.09, "PBEsol": 4.44}, "clean_slab_in_r²SCAN+rVV10": {"work_function_eV": 2.29}, "other_runs": "Those of the lone adatom, the clean slab and the other references are in this pair's record of two atoms, and each smaller cluster's in its own.", "notes_on_the_results": {"doubts": ["The program questioned the state or energy of the heaped cluster of 5 in r²SCAN+rVV10 (density_in_vacuum), the heaped cluster of 5 in RPBE (density_in_vacuum) and the heaped cluster in RPBE (density_in_vacuum)."]}, "run_times": ["relaxations with a learned potential, and not DFT, 5 runs (110 atoms): 1 to 25 s each on one shared H100.", "search for a cluster's structures on the learned potential PET-MAD-S v1.6.0 (110 atoms): 291 s on 8 vCPUs (Intel Xeon).", "search for a cluster's structures on the learned potential PET-OMat-S v1.0.0 (110 atoms): 354 s on 8 vCPUs (AMD EPYC).", "r²SCAN+rVV10 points of a first look at a cluster, in the DFT code, 7 runs (110 atoms): 104 to 424 s each on 8 vCPUs (AMD EPYC, Intel Xeon).", "r²SCAN+rVV10 points of a first look at a cluster (first steps chosen on PET-MAD-S v1.6.0, corrected to them), in the DFT code, 6 runs (110 atoms): 142 to 593 s each on 8 vCPUs (AMD EPYC, Intel Xeon).", "r²SCAN+rVV10 points of a first look at a cluster (first steps chosen on PET-OMat-S v1.0.0, corrected to them), in the DFT code, 9 runs (110 atoms): 118 to 389 s each on 8 vCPUs (AMD EPYC, Intel Xeon).", "r²SCAN+rVV10 points that relax a cluster (first steps chosen on PET-OMat-S v1.0.0, corrected to them), in the DFT code, 2 runs (110 atoms): 349 to 1,010 s each on 8 vCPUs (Intel Xeon).", "r²SCAN+rVV10 points that relax a cluster (first steps chosen on PET-MAD-S v1.6.0, corrected to them), in the DFT code, 2 runs (110 atoms): 118 to 327 s each on 8 vCPUs (AMD EPYC).", "r²SCAN+rVV10 points that relax a cluster, with the search for lower states (first steps chosen on PET-MAD-S v1.6.0, corrected to them), in the DFT code, 3 runs (110 atoms): 848 to 1,480 s each on 32 vCPUs (AMD EPYC).", "RPBE points that relax a cluster, with the search for lower states (first steps chosen on PET-MAD-S v1.6.0, corrected to them), in the DFT code, 2 runs (110 atoms): 261 to 338 s each on 32 vCPUs (AMD EPYC).", "PBEsol points that relax a cluster, with the search for lower states (first steps chosen on PET-MAD-S v1.6.0, corrected to them), in the DFT code, 2 runs (110 atoms): 344 to 410 s each on 32 vCPUs (AMD EPYC).", "r²SCAN+rVV10 single points of a cluster lifted off its slab, with the search for lower states, in the DFT code, 2 runs (6 atoms): 182 to 851 s each on 8 vCPUs (Intel Xeon)."]}